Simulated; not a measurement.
{"series": "Thermal ALD on Rh(211) from Rh(EtCp)(cod)", "what_changes": "the co-reactant", "about": "These values are gathered from the members' own records, and the series may have further members that aren't given here. A pair of members is compared in the methods that have both. The methods disagree on it if two put it in opposite orders, each by more than any stated margin, and it's otherwise too close to tell if one is within that margin. Signs are counted likewise. A percentage is null where the mean size is within the margin. Agreement between methods doesn't show that they're right.", "quantities": [{"quantity": "the lowest temperature at which the film grows, limited or not, in K", "methods_and_checks": ["Our own mean-field simulations of thermal ALD on one face of the film, every 25 °C from 50 to 650 °C, with rate constants from plane-wave DFT: rev-vdW-DF2's structures and vibrations, and each functional's single points. Doses are 10 Pa of the precursor for 2 s and 100 Pa of each co-reactant for 10 s. optB88-vdW is close kin to rev-vdW-DF2, and RPBE has no dispersion, which can give a molecule a false barrier to landing. The model has only the film's own surface and buries free carbon only where a quantity says so, so it can miss the decomposition that ends a real window. It assumes that by-products never return, so that an uphill cycle can run, that a dose of Si or B limits itself, and that just one layer of a compound film can react in a cycle, and mixes freely. It also assumes that H and a co-reactant's own species don't crowd the precursor's, though in DFT's layers they do. Many windows rest on that, so a note gives rev-vdW-DF2's value with shared crowding where it differs. Each cycle has its own list of steps, whose choice can change a carbon-bearing precursor's growth hundreds of times, and decide whether there is any. A full layer can jam, since a step's products need their whole size in it, which can give a false lack of growth. Growth can be very sensitive to those sizes: making one residue 7% smaller cut one cycle's a hundredfold, and giving fragments that differ only in H their own sizes, in place of one, moved some onsets by over 200 K, in several functionals alike. Growth counts as the film's where it's near its composition, the precursor doesn't go on depositing with its residues, and no one foreign solid stays favoured, with over one atom a nm² of its foreign elements on the face, through all the doses (in unlimited growth, the precursor's) of the last cycle, or of most of the last ones where they swing. One usually is after some dose, so a real film may be impure. Growth doesn't count as self-limited where a longer dose of the precursor, or of a co-reactant with Al or Zn, was found to raise the deposit steeply, to several layers. All four functionals put every checked deposition from a halide, a carbonyl or RuO4 too far uphill, by about half of its enthalpy's mean size, so a lack of growth, or etching, may be false even where they agree. This model missed our pass mark against published processes (70% of each outcome right, and temperatures within 50 K, better than guessing their median and 75% in order). So did an earlier version, whose cases guided its changes. It ran at its own doses, on flat faces, and is fitted to no case, but wasn't built blind to any. Growth counted, self-limited or not, at any temperature that the paper tried, unless one foreign solid stayed favoured. The figures are rev-vdW-DF2's. Its new cases are too few for a pass. Of 6 processes that grew the metal, it grew it in 3, but all of those are just old cases with one more dose. In 6 that grew an oxide or a nitride, it grew no metal, but nothing else either. For 7 precursors, its temperatures of decomposition were a mean 219 K from the published ones (42% of the absolute temperature; +162 K with its sign), or 120 K (23%; +40 K) if their carbon can become graphite, against 85 K for guessing their median. Many of the published ones are only upper bounds, and one is disputed. On the old cases, which are no test of the changes, it grew the metal in 19 of the 24 that did (RPBE in 4, and rev-vdW-DF2 in 2 if every adsorbate crowds every other), and wrongly in 3 of the 11 that didn't. It was off by 78 K (16%; +58 K) in 18 lowest reported temperatures of growth, against 47 K for guessing, and by 267 K (50%; +255 K) in 8 of decomposition, or 126 K (24%; +37 K) with graphite, against 86 K. Temperatures outside 50 to 650 °C count as those ends, and without graphite 9 of the 15 precursors didn't decompose below 650 °C. Most of the processes that grew the metal burn the ligands of Ru, Rh or Ir, and none confirms the model's growth from a chloride, or of a silicide or an aluminide. The model also missed our pass mark on published processes for Co, Cu, Ni, Pt, W and four nitrides, with no silicide or aluminide among them. They were listed beforehand, but the model was then changed after runs on closely related cycles, and a few weren't calculated. In rev-vdW-DF2 it grew the metal in 13 of 15 that did (7 if every adsorbate crowds every other, and 4 in RPBE), though two of those were only a Cu precursor's own decomposition. The count stayed at 13 until more of nitrogen's steps were added, which made it 14, but that came after these results had been seen, so the gain is no test. It grew the metal in just 2 of 12 more that had been set aside as poorer tests. It grew a conducting nitride in 2 of 10 that did, and only from 450 °C. Of 28 that gave an oxide, another nitride or nothing, it wrongly grew the conductor in 11 (4 with that crowding), and nothing in 14. With O₂ or O₃ as the only co-reactant, all 12 processes of Co, Cu, Ni and W really gave oxides, but it gave the metal in 7. It was off by a mean 122 K (23% of the absolute temperature; +89 K with its sign) in 11 lowest reported temperatures of growth, most of all on the nitrides, against 79 K for guessing their median. In 11 temperatures of decomposition, many only bounds and none on Cu or Ni, it was off by 264 K (51%; +264 K), or 135 K (26%; +84 K) with graphite, against 66 K. Those figures count as 650 °C the 2 that didn't grow below that, and the 7 that didn't decompose (1 with graphite)."], "members": [{"member": "CH3OH", "note": "None up to 923 K in rev-vdW-DF2, r²SCAN+rVV10, optB88-vdW and RPBE. In the model all sites are alike, and each fragment and top has the best place that was found, so on this face every site can act as the step's edge, and the terraces have no paths of their own. As the precursor lands, a ligand already lets go of much of its hold on the metal, so its binding includes that, and its first barriers aren't those of the whole molecule. Whether a search finds such a form is partly chance, and can make similar precursors' binding differ by over 2 eV. The precursor's carbon has no sink in the model's main runs, so any that stays shuts the face, and limits the growth by assumption. A lack of deposition by the precursor alone, or a window's upper end, is therefore no sign that it's stable. In the other limit, if its carbon can also become graphite with no barrier, which may be too easy, the precursor alone first goes on depositing at 275 °C in rev-vdW-DF2. Only bare C atoms and chains become graphite, so any other fragments can jam the face, and delay that by over 100 K."}, {"member": "H2", "note": "None up to 923 K in RPBE. With shared crowding, none. The cycles already deposit from 548 K in rev-vdW-DF2 (solid C), and only the favouring of that solid keeps this from counting. How much of it would form wasn't calculated. At 350 °C rev-vdW-DF2 favours solid C after Rh(EtCp)(cod), by 0.70 eV an atom. The model keeps such atoms on top, for another dose to remove, so a real film may be less pure, or that solid. In the model all sites are alike, and each fragment and top has the best place that was found, so on this face every site can act as the step's edge, and the terraces have no paths of their own. As the precursor lands, a ligand already lets go of much of its hold on the metal, so its binding includes that, and its first barriers aren't those of the whole molecule. Whether a search finds such a form is partly chance, and can make similar precursors' binding differ by over 2 eV. The precursor's carbon has no sink in the model's main runs, so any that stays shuts the face, and limits the growth by assumption. A lack of deposition by the precursor alone, or a window's upper end, is therefore no sign that it's stable. In the other limit, if its carbon can also become graphite with no barrier, which may be too easy, the precursor alone first goes on depositing at 275 °C in rev-vdW-DF2. Only bare C atoms and chains become graphite, so any other fragments can jam the face, and delay that by over 100 K. At 300 °C in rev-vdW-DF2; 325 °C in r²SCAN+rVV10 the cycles don't settle, but swing, and their mean is given. Such swings need the model's uniform layer, and may not be real.", "rev-vdW-DF2": 573.0, "r²SCAN+rVV10": 573.0, "optB88-vdW": 548.0}, {"member": "H2O", "note": "None up to 923 K in RPBE. With shared crowding, 823 K. At 325 °C rev-vdW-DF2 favours solid C after Rh(EtCp)(cod), by 0.68 eV an atom. The model keeps such atoms on top, for another dose to remove, so a real film may be less pure, or that solid. In the model all sites are alike, and each fragment and top has the best place that was found, so on this face every site can act as the step's edge, and the terraces have no paths of their own. As the precursor lands, a ligand already lets go of much of its hold on the metal, so its binding includes that, and its first barriers aren't those of the whole molecule. Whether a search finds such a form is partly chance, and can make similar precursors' binding differ by over 2 eV. The precursor's carbon has no sink in the model's main runs, so any that stays shuts the face, and limits the growth by assumption. A lack of deposition by the precursor alone, or a window's upper end, is therefore no sign that it's stable. In the other limit, if its carbon can also become graphite with no barrier, which may be too easy, the precursor alone first goes on depositing at 275 °C in rev-vdW-DF2. Only bare C atoms and chains become graphite, so any other fragments can jam the face, and delay that by over 100 K.", "rev-vdW-DF2": 498.0, "r²SCAN+rVV10": 523.0, "optB88-vdW": 498.0}, {"member": "HCOOH", "note": "None up to 923 K in RPBE. The cycles already deposit from 548 K in rev-vdW-DF2 (solid C), 598 K in r²SCAN+rVV10 (solid C) and 573 K in optB88-vdW (solid C), and only the favouring of that solid keeps this from counting. How much of it would form wasn't calculated. At 375 °C rev-vdW-DF2 favours solid C after Rh(EtCp)(cod), by 0.82 eV an atom. The model keeps such atoms on top, for another dose to remove, so a real film may be less pure, or that solid. In the model all sites are alike, and each fragment and top has the best place that was found, so on this face every site can act as the step's edge, and the terraces have no paths of their own. As the precursor lands, a ligand already lets go of much of its hold on the metal, so its binding includes that, and its first barriers aren't those of the whole molecule. Whether a search finds such a form is partly chance, and can make similar precursors' binding differ by over 2 eV. The precursor's carbon has no sink in the model's main runs, so any that stays shuts the face, and limits the growth by assumption. A lack of deposition by the precursor alone, or a window's upper end, is therefore no sign that it's stable. In the other limit, if its carbon can also become graphite with no barrier, which may be too easy, the precursor alone first goes on depositing at 275 °C in rev-vdW-DF2. Only bare C atoms and chains become graphite, so any other fragments can jam the face, and delay that by over 100 K. At 375 to 400 °C in optB88-vdW the cycles don't settle, but swing, and their mean is given. Such swings need the model's uniform layer, and may not be real.", "rev-vdW-DF2": 623.0, "r²SCAN+rVV10": 673.0, "optB88-vdW": 648.0}, {"member": "N2H4", "note": "None up to 923 K in RPBE. With shared crowding, 698 K. The cycles already deposit from 573 K in rev-vdW-DF2 (solid C), 598 K in r²SCAN+rVV10 (solid C) and 548 K in optB88-vdW (solid C), and only the favouring of that solid keeps this from counting. How much of it would form wasn't calculated. At 375 °C rev-vdW-DF2 favours solid C after Rh(EtCp)(cod), by 0.67 eV an atom. The model keeps such atoms on top, for another dose to remove, so a real film may be less pure, or that solid. In the model all sites are alike, and each fragment and top has the best place that was found, so on this face every site can act as the step's edge, and the terraces have no paths of their own. As the precursor lands, a ligand already lets go of much of its hold on the metal, so its binding includes that, and its first barriers aren't those of the whole molecule. Whether a search finds such a form is partly chance, and can make similar precursors' binding differ by over 2 eV. The precursor's carbon has no sink in the model's main runs, so any that stays shuts the face, and limits the growth by assumption. A lack of deposition by the precursor alone, or a window's upper end, is therefore no sign that it's stable. In the other limit, if its carbon can also become graphite with no barrier, which may be too easy, the precursor alone first goes on depositing at 275 °C in rev-vdW-DF2. Only bare C atoms and chains become graphite, so any other fragments can jam the face, and delay that by over 100 K.", "rev-vdW-DF2": 623.0, "r²SCAN+rVV10": 648.0, "optB88-vdW": 623.0}, {"member": "NH3", "note": "None up to 923 K in RPBE. With shared crowding, 848 K. The cycles already deposit from 598 K in rev-vdW-DF2 (solid C), 648 K in r²SCAN+rVV10 (solid C) and 598 K in optB88-vdW (solid C), and only the favouring of that solid keeps this from counting. How much of it would form wasn't calculated. At 400 °C rev-vdW-DF2 favours solid C after Rh(EtCp)(cod), by 0.73 eV an atom. The model keeps such atoms on top, for another dose to remove, so a real film may be less pure, or that solid. In the model all sites are alike, and each fragment and top has the best place that was found, so on this face every site can act as the step's edge, and the terraces have no paths of their own. As the precursor lands, a ligand already lets go of much of its hold on the metal, so its binding includes that, and its first barriers aren't those of the whole molecule. Whether a search finds such a form is partly chance, and can make similar precursors' binding differ by over 2 eV. The precursor's carbon has no sink in the model's main runs, so any that stays shuts the face, and limits the growth by assumption. A lack of deposition by the precursor alone, or a window's upper end, is therefore no sign that it's stable. In the other limit, if its carbon can also become graphite with no barrier, which may be too easy, the precursor alone first goes on depositing at 275 °C in rev-vdW-DF2. Only bare C atoms and chains become graphite, so any other fragments can jam the face, and delay that by over 100 K. At 350 °C in optB88-vdW the cycles don't settle, but swing, and their mean is given. Such swings need the model's uniform layer, and may not be real.", "rev-vdW-DF2": 648.0, "r²SCAN+rVV10": 673.0, "optB88-vdW": 623.0}, {"member": "O2", "note": "None up to 923 K in RPBE. With shared crowding, 623 K. At 300 °C rev-vdW-DF2 favours solid C after Rh(EtCp)(cod), by 0.72 eV an atom; and RhO2 after O2, by 0.44 eV an atom. The model keeps such atoms on top, for another dose to remove, so a real film may be less pure, or that solid. Its outcome depends on steps whose tops weren't found. In the model all sites are alike, and each fragment and top has the best place that was found, so on this face every site can act as the step's edge, and the terraces have no paths of their own. As the precursor lands, a ligand already lets go of much of its hold on the metal, so its binding includes that, and its first barriers aren't those of the whole molecule. Whether a search finds such a form is partly chance, and can make similar precursors' binding differ by over 2 eV. The precursor's carbon has no sink in the model's main runs, so any that stays shuts the face, and limits the growth by assumption. A lack of deposition by the precursor alone, or a window's upper end, is therefore no sign that it's stable. In the other limit, if its carbon can also become graphite with no barrier, which may be too easy, the precursor alone first goes on depositing at 275 °C in rev-vdW-DF2. Only bare C atoms and chains become graphite, so any other fragments can jam the face, and delay that by over 100 K. RhO2 leaves as fast as its vapour pressure in the model allows at 350 to 425 °C in RPBE. That rate is an upper bound, and the pressure can be several powers of ten off, so any etching, onset or end of growth there is unsure. Up to 400 °C the film is etched as RhO2 in only some functionals (375 to 400 °C in RPBE), so that may be their error. At 375 °C that gas's vapour pressure is about 1e-17 Pa in rev-vdW-DF2, 1e-23 Pa in r²SCAN+rVV10, 1e-18 Pa in optB88-vdW and 1e-5 Pa in RPBE. In rev-vdW-DF2 at 50 to 75 and 325 to 650 °C the cycles leave over 1.5 units of adsorbed oxide on each nm². It's crowded by its footprint, a rough rule on which the growth can depend strongly. Near or below the simulated amounts of O*, DFT's layers rebuild the face or react, so their saturation is unsure, and a real face may go on reacting.", "rev-vdW-DF2": 473.0, "r²SCAN+rVV10": 473.0, "optB88-vdW": 473.0}, {"member": "O2 and then H2", "note": "None up to 923 K in RPBE. With shared crowding, 573 K. At 300 °C rev-vdW-DF2 favours solid C after Rh(EtCp)(cod), by 0.83 eV an atom; and RhO2 after O2, by 0.44 eV an atom. The model keeps such atoms on top, for another dose to remove, so a real film may be less pure, or that solid. In the model all sites are alike, and each fragment and top has the best place that was found, so on this face every site can act as the step's edge, and the terraces have no paths of their own. As the precursor lands, a ligand already lets go of much of its hold on the metal, so its binding includes that, and its first barriers aren't those of the whole molecule. Whether a search finds such a form is partly chance, and can make similar precursors' binding differ by over 2 eV. The precursor's carbon has no sink in the model's main runs, so any that stays shuts the face, and limits the growth by assumption. A lack of deposition by the precursor alone, or a window's upper end, is therefore no sign that it's stable. In the other limit, if its carbon can also become graphite with no barrier, which may be too easy, the precursor alone first goes on depositing at 275 °C in rev-vdW-DF2. Only bare C atoms and chains become graphite, so any other fragments can jam the face, and delay that by over 100 K. RhO2 leaves as fast as its vapour pressure in the model allows at 350 to 425 °C in RPBE. That rate is an upper bound, and the pressure can be several powers of ten off, so any etching, onset or end of growth there is unsure. At 50 °C in RPBE the cycles don't settle, but swing, and their mean is given. Such swings need the model's uniform layer, and may not be real. Up to 400 °C the film is etched as RhO2 in only some functionals (375 to 400 °C in RPBE), so that may be their error. At 375 °C that gas's vapour pressure is about 1e-17 Pa in rev-vdW-DF2, 1e-23 Pa in r²SCAN+rVV10, 1e-18 Pa in optB88-vdW and 1e-5 Pa in RPBE. Near or below the simulated amounts of O*, DFT's layers rebuild the face or react, so their saturation is unsure, and a real face may go on reacting.", "rev-vdW-DF2": 448.0, "r²SCAN+rVV10": 473.0, "optB88-vdW": 473.0}, {"member": "O3", "note": "None up to 923 K in RPBE. With shared crowding, 798 K. At 300 °C rev-vdW-DF2 favours solid C after Rh(EtCp)(cod), by 0.72 eV an atom; and RhO2 after O3, by 0.99 eV an atom. The model keeps such atoms on top, for another dose to remove, so a real film may be less pure, or that solid. Its outcome depends on steps whose tops weren't found. In the model all sites are alike, and each fragment and top has the best place that was found, so on this face every site can act as the step's edge, and the terraces have no paths of their own. As the precursor lands, a ligand already lets go of much of its hold on the metal, so its binding includes that, and its first barriers aren't those of the whole molecule. Whether a search finds such a form is partly chance, and can make similar precursors' binding differ by over 2 eV. The precursor's carbon has no sink in the model's main runs, so any that stays shuts the face, and limits the growth by assumption. A lack of deposition by the precursor alone, or a window's upper end, is therefore no sign that it's stable. In the other limit, if its carbon can also become graphite with no barrier, which may be too easy, the precursor alone first goes on depositing at 275 °C in rev-vdW-DF2. Only bare C atoms and chains become graphite, so any other fragments can jam the face, and delay that by over 100 K. RhO2 leaves as fast as its vapour pressure in the model allows at 375 to 650 °C in RPBE. That rate is an upper bound, and the pressure can be several powers of ten off, so any etching, onset or end of growth there is unsure. At 200 °C in optB88-vdW the cycles don't settle, but swing, and their mean is given. Such swings need the model's uniform layer, and may not be real. Up to 400 °C the film is etched as RhO2 in only some functionals (375 to 400 °C in RPBE), so that may be their error. At 375 °C that gas's vapour pressure is about 1e-17 Pa in rev-vdW-DF2, 1e-23 Pa in r²SCAN+rVV10, 1e-18 Pa in optB88-vdW and 1e-5 Pa in RPBE. In rev-vdW-DF2 at 50 to 125, 200 to 250 and 325 to 650 °C the cycles leave over 1.5 units of adsorbed oxide on each nm². It's crowded by its footprint, a rough rule on which the growth can depend strongly. Near or below the simulated amounts of O*, DFT's layers rebuild the face or react, so their saturation is unsure, and a real face may go on reacting.", "rev-vdW-DF2": 473.0, "r²SCAN+rVV10": 473.0, "optB88-vdW": 473.0}, {"member": "O3 and then H2", "note": "None up to 923 K in RPBE. With shared crowding, 748 K. At 300 °C rev-vdW-DF2 favours solid C after Rh(EtCp)(cod), by 0.83 eV an atom; and RhO2 after O3, by 0.99 eV an atom. The model keeps such atoms on top, for another dose to remove, so a real film may be less pure, or that solid. In the model all sites are alike, and each fragment and top has the best place that was found, so on this face every site can act as the step's edge, and the terraces have no paths of their own. As the precursor lands, a ligand already lets go of much of its hold on the metal, so its binding includes that, and its first barriers aren't those of the whole molecule. Whether a search finds such a form is partly chance, and can make similar precursors' binding differ by over 2 eV. The precursor's carbon has no sink in the model's main runs, so any that stays shuts the face, and limits the growth by assumption. A lack of deposition by the precursor alone, or a window's upper end, is therefore no sign that it's stable. In the other limit, if its carbon can also become graphite with no barrier, which may be too easy, the precursor alone first goes on depositing at 275 °C in rev-vdW-DF2. Only bare C atoms and chains become graphite, so any other fragments can jam the face, and delay that by over 100 K. RhO2 leaves as fast as its vapour pressure in the model allows at 375 to 650 °C in RPBE. That rate is an upper bound, and the pressure can be several powers of ten off, so any etching, onset or end of growth there is unsure. At 200 °C in r²SCAN+rVV10 the cycles don't settle, but swing, and their mean is given. Such swings need the model's uniform layer, and may not be real. Up to 400 °C the film is etched as RhO2 in only some functionals (375 to 400 °C in RPBE), so that may be their error. At 375 °C that gas's vapour pressure is about 1e-17 Pa in rev-vdW-DF2, 1e-23 Pa in r²SCAN+rVV10, 1e-18 Pa in optB88-vdW and 1e-5 Pa in RPBE. Near or below the simulated amounts of O*, DFT's layers rebuild the face or react, so their saturation is unsure, and a real face may go on reacting.", "rev-vdW-DF2": 448.0, "r²SCAN+rVV10": 473.0, "optB88-vdW": 473.0}], "agreement": {"margin": 25.0, "all methods": {"on_each_member's_sign": {"agree": 9, "disagree": 0}, "on_each_pair's_order": {"agree": 23, "disagree": 0, "too_close_to_tell": 13}}, "r²SCAN+rVV10 against rev-vdW-DF2": {"on_each_member's_sign": {"agree": 9, "disagree": 0}, "on_each_pair's_order": {"agree": 25, "disagree": 0, "too_close_to_tell": 11}, "mean_difference": 19.4, "mean_absolute_difference_as_percent_of_the_mean_size": 3.6, "mean_absolute_difference_in_changes_between_members_as_percent_of_their_mean_size": 18.8}, "optB88-vdW against rev-vdW-DF2": {"on_each_member's_sign": {"agree": 9, "disagree": 0}, "on_each_pair's_order": {"agree": 23, "disagree": 0, "too_close_to_tell": 13}, "mean_difference": 2.78, "mean_absolute_difference_as_percent_of_the_mean_size": 2.6, "mean_absolute_difference_in_changes_between_members_as_percent_of_their_mean_size": 23.2}}}, {"quantity": "the width of the film's window of self-limited growth up to 400 °C, in K (25 for each temperature in it)", "methods_and_checks": ["Our own mean-field simulations of thermal ALD on one face of the film, every 25 °C from 50 to 650 °C, with rate constants from plane-wave DFT: rev-vdW-DF2's structures and vibrations, and each functional's single points. Doses are 10 Pa of the precursor for 2 s and 100 Pa of each co-reactant for 10 s. optB88-vdW is close kin to rev-vdW-DF2, and RPBE has no dispersion, which can give a molecule a false barrier to landing. The model has only the film's own surface and buries free carbon only where a quantity says so, so it can miss the decomposition that ends a real window. It assumes that by-products never return, so that an uphill cycle can run, that a dose of Si or B limits itself, and that just one layer of a compound film can react in a cycle, and mixes freely. It also assumes that H and a co-reactant's own species don't crowd the precursor's, though in DFT's layers they do. Many windows rest on that, so a note gives rev-vdW-DF2's value with shared crowding where it differs. Each cycle has its own list of steps, whose choice can change a carbon-bearing precursor's growth hundreds of times, and decide whether there is any. A full layer can jam, since a step's products need their whole size in it, which can give a false lack of growth. Growth can be very sensitive to those sizes: making one residue 7% smaller cut one cycle's a hundredfold, and giving fragments that differ only in H their own sizes, in place of one, moved some onsets by over 200 K, in several functionals alike. Growth counts as the film's where it's near its composition, the precursor doesn't go on depositing with its residues, and no one foreign solid stays favoured, with over one atom a nm² of its foreign elements on the face, through all the doses (in unlimited growth, the precursor's) of the last cycle, or of most of the last ones where they swing. One usually is after some dose, so a real film may be impure. Growth doesn't count as self-limited where a longer dose of the precursor, or of a co-reactant with Al or Zn, was found to raise the deposit steeply, to several layers. All four functionals put every checked deposition from a halide, a carbonyl or RuO4 too far uphill, by about half of its enthalpy's mean size, so a lack of growth, or etching, may be false even where they agree. This model missed our pass mark against published processes (70% of each outcome right, and temperatures within 50 K, better than guessing their median and 75% in order). So did an earlier version, whose cases guided its changes. It ran at its own doses, on flat faces, and is fitted to no case, but wasn't built blind to any. Growth counted, self-limited or not, at any temperature that the paper tried, unless one foreign solid stayed favoured. The figures are rev-vdW-DF2's. Its new cases are too few for a pass. Of 6 processes that grew the metal, it grew it in 3, but all of those are just old cases with one more dose. In 6 that grew an oxide or a nitride, it grew no metal, but nothing else either. For 7 precursors, its temperatures of decomposition were a mean 219 K from the published ones (42% of the absolute temperature; +162 K with its sign), or 120 K (23%; +40 K) if their carbon can become graphite, against 85 K for guessing their median. Many of the published ones are only upper bounds, and one is disputed. On the old cases, which are no test of the changes, it grew the metal in 19 of the 24 that did (RPBE in 4, and rev-vdW-DF2 in 2 if every adsorbate crowds every other), and wrongly in 3 of the 11 that didn't. It was off by 78 K (16%; +58 K) in 18 lowest reported temperatures of growth, against 47 K for guessing, and by 267 K (50%; +255 K) in 8 of decomposition, or 126 K (24%; +37 K) with graphite, against 86 K. Temperatures outside 50 to 650 °C count as those ends, and without graphite 9 of the 15 precursors didn't decompose below 650 °C. Most of the processes that grew the metal burn the ligands of Ru, Rh or Ir, and none confirms the model's growth from a chloride, or of a silicide or an aluminide. The model also missed our pass mark on published processes for Co, Cu, Ni, Pt, W and four nitrides, with no silicide or aluminide among them. They were listed beforehand, but the model was then changed after runs on closely related cycles, and a few weren't calculated. In rev-vdW-DF2 it grew the metal in 13 of 15 that did (7 if every adsorbate crowds every other, and 4 in RPBE), though two of those were only a Cu precursor's own decomposition. The count stayed at 13 until more of nitrogen's steps were added, which made it 14, but that came after these results had been seen, so the gain is no test. It grew the metal in just 2 of 12 more that had been set aside as poorer tests. It grew a conducting nitride in 2 of 10 that did, and only from 450 °C. Of 28 that gave an oxide, another nitride or nothing, it wrongly grew the conductor in 11 (4 with that crowding), and nothing in 14. With O₂ or O₃ as the only co-reactant, all 12 processes of Co, Cu, Ni and W really gave oxides, but it gave the metal in 7. It was off by a mean 122 K (23% of the absolute temperature; +89 K with its sign) in 11 lowest reported temperatures of growth, most of all on the nitrides, against 79 K for guessing their median. In 11 temperatures of decomposition, many only bounds and none on Cu or Ni, it was off by 264 K (51%; +264 K), or 135 K (26%; +84 K) with graphite, against 66 K. Those figures count as 650 °C the 2 that didn't grow below that, and the 7 that didn't decompose (1 with graphite)."], "members": [{"member": "CH3OH", "note": "In the model all sites are alike, and each fragment and top has the best place that was found, so on this face every site can act as the step's edge, and the terraces have no paths of their own. As the precursor lands, a ligand already lets go of much of its hold on the metal, so its binding includes that, and its first barriers aren't those of the whole molecule. Whether a search finds such a form is partly chance, and can make similar precursors' binding differ by over 2 eV. The precursor's carbon has no sink in the model's main runs, so any that stays shuts the face, and limits the growth by assumption. A lack of deposition by the precursor alone, or a window's upper end, is therefore no sign that it's stable. In the other limit, if its carbon can also become graphite with no barrier, which may be too easy, the precursor alone first goes on depositing at 275 °C in rev-vdW-DF2. Only bare C atoms and chains become graphite, so any other fragments can jam the face, and delay that by over 100 K.", "rev-vdW-DF2": 0.0, "r²SCAN+rVV10": 0.0, "optB88-vdW": 0.0, "RPBE": 0.0}, {"member": "H2", "note": "With shared crowding, 0 K. The precursor's own deposition leaves 0 K of rev-vdW-DF2's window if its carbon can also become graphite with no barrier. At 350 °C rev-vdW-DF2 favours solid C after Rh(EtCp)(cod), by 0.70 eV an atom. The model keeps such atoms on top, for another dose to remove, so a real film may be less pure, or that solid. In the model all sites are alike, and each fragment and top has the best place that was found, so on this face every site can act as the step's edge, and the terraces have no paths of their own. As the precursor lands, a ligand already lets go of much of its hold on the metal, so its binding includes that, and its first barriers aren't those of the whole molecule. Whether a search finds such a form is partly chance, and can make similar precursors' binding differ by over 2 eV. The precursor's carbon has no sink in the model's main runs, so any that stays shuts the face, and limits the growth by assumption. A lack of deposition by the precursor alone, or a window's upper end, is therefore no sign that it's stable. In the other limit, if its carbon can also become graphite with no barrier, which may be too easy, the precursor alone first goes on depositing at 275 °C in rev-vdW-DF2. Only bare C atoms and chains become graphite, so any other fragments can jam the face, and delay that by over 100 K. At 300 °C in rev-vdW-DF2; 325 °C in r²SCAN+rVV10 the cycles don't settle, but swing, and their mean is given. Such swings need the model's uniform layer, and may not be real.", "rev-vdW-DF2": 125.0, "r²SCAN+rVV10": 125.0, "optB88-vdW": 150.0, "RPBE": 0.0}, {"member": "H2O", "note": "With shared crowding, 0 K. The precursor's own deposition leaves 50 K of rev-vdW-DF2's window if its carbon can also become graphite with no barrier. At 325 °C rev-vdW-DF2 favours solid C after Rh(EtCp)(cod), by 0.68 eV an atom. The model keeps such atoms on top, for another dose to remove, so a real film may be less pure, or that solid. In the model all sites are alike, and each fragment and top has the best place that was found, so on this face every site can act as the step's edge, and the terraces have no paths of their own. As the precursor lands, a ligand already lets go of much of its hold on the metal, so its binding includes that, and its first barriers aren't those of the whole molecule. Whether a search finds such a form is partly chance, and can make similar precursors' binding differ by over 2 eV. The precursor's carbon has no sink in the model's main runs, so any that stays shuts the face, and limits the growth by assumption. A lack of deposition by the precursor alone, or a window's upper end, is therefore no sign that it's stable. In the other limit, if its carbon can also become graphite with no barrier, which may be too easy, the precursor alone first goes on depositing at 275 °C in rev-vdW-DF2. Only bare C atoms and chains become graphite, so any other fragments can jam the face, and delay that by over 100 K.", "rev-vdW-DF2": 200.0, "r²SCAN+rVV10": 175.0, "optB88-vdW": 200.0, "RPBE": 0.0}, {"member": "HCOOH", "note": "The precursor's own deposition leaves 0 K of rev-vdW-DF2's window if its carbon can also become graphite with no barrier. At 375 °C rev-vdW-DF2 favours solid C after Rh(EtCp)(cod), by 0.82 eV an atom. The model keeps such atoms on top, for another dose to remove, so a real film may be less pure, or that solid. In the model all sites are alike, and each fragment and top has the best place that was found, so on this face every site can act as the step's edge, and the terraces have no paths of their own. As the precursor lands, a ligand already lets go of much of its hold on the metal, so its binding includes that, and its first barriers aren't those of the whole molecule. Whether a search finds such a form is partly chance, and can make similar precursors' binding differ by over 2 eV. The precursor's carbon has no sink in the model's main runs, so any that stays shuts the face, and limits the growth by assumption. A lack of deposition by the precursor alone, or a window's upper end, is therefore no sign that it's stable. In the other limit, if its carbon can also become graphite with no barrier, which may be too easy, the precursor alone first goes on depositing at 275 °C in rev-vdW-DF2. Only bare C atoms and chains become graphite, so any other fragments can jam the face, and delay that by over 100 K. At 375 to 400 °C in optB88-vdW the cycles don't settle, but swing, and their mean is given. Such swings need the model's uniform layer, and may not be real.", "rev-vdW-DF2": 75.0, "r²SCAN+rVV10": 25.0, "optB88-vdW": 50.0, "RPBE": 0.0}, {"member": "N2H4", "note": "With shared crowding, 0 K. The precursor's own deposition leaves 0 K of rev-vdW-DF2's window if its carbon can also become graphite with no barrier. At 375 °C rev-vdW-DF2 favours solid C after Rh(EtCp)(cod), by 0.67 eV an atom. The model keeps such atoms on top, for another dose to remove, so a real film may be less pure, or that solid. In the model all sites are alike, and each fragment and top has the best place that was found, so on this face every site can act as the step's edge, and the terraces have no paths of their own. As the precursor lands, a ligand already lets go of much of its hold on the metal, so its binding includes that, and its first barriers aren't those of the whole molecule. Whether a search finds such a form is partly chance, and can make similar precursors' binding differ by over 2 eV. The precursor's carbon has no sink in the model's main runs, so any that stays shuts the face, and limits the growth by assumption. A lack of deposition by the precursor alone, or a window's upper end, is therefore no sign that it's stable. In the other limit, if its carbon can also become graphite with no barrier, which may be too easy, the precursor alone first goes on depositing at 275 °C in rev-vdW-DF2. Only bare C atoms and chains become graphite, so any other fragments can jam the face, and delay that by over 100 K.", "rev-vdW-DF2": 75.0, "r²SCAN+rVV10": 50.0, "optB88-vdW": 75.0, "RPBE": 0.0}, {"member": "NH3", "note": "With shared crowding, 0 K. The precursor's own deposition leaves 0 K of rev-vdW-DF2's window if its carbon can also become graphite with no barrier. At 400 °C rev-vdW-DF2 favours solid C after Rh(EtCp)(cod), by 0.73 eV an atom. The model keeps such atoms on top, for another dose to remove, so a real film may be less pure, or that solid. In the model all sites are alike, and each fragment and top has the best place that was found, so on this face every site can act as the step's edge, and the terraces have no paths of their own. As the precursor lands, a ligand already lets go of much of its hold on the metal, so its binding includes that, and its first barriers aren't those of the whole molecule. Whether a search finds such a form is partly chance, and can make similar precursors' binding differ by over 2 eV. The precursor's carbon has no sink in the model's main runs, so any that stays shuts the face, and limits the growth by assumption. A lack of deposition by the precursor alone, or a window's upper end, is therefore no sign that it's stable. In the other limit, if its carbon can also become graphite with no barrier, which may be too easy, the precursor alone first goes on depositing at 275 °C in rev-vdW-DF2. Only bare C atoms and chains become graphite, so any other fragments can jam the face, and delay that by over 100 K. At 350 °C in optB88-vdW the cycles don't settle, but swing, and their mean is given. Such swings need the model's uniform layer, and may not be real.", "rev-vdW-DF2": 50.0, "r²SCAN+rVV10": 25.0, "optB88-vdW": 75.0, "RPBE": 0.0}, {"member": "O2", "note": "With shared crowding, 75 K. The precursor's own deposition leaves 75 K of rev-vdW-DF2's window if its carbon can also become graphite with no barrier. At 300 °C rev-vdW-DF2 favours solid C after Rh(EtCp)(cod), by 0.72 eV an atom; and RhO2 after O2, by 0.44 eV an atom. The model keeps such atoms on top, for another dose to remove, so a real film may be less pure, or that solid. Its outcome depends on steps whose tops weren't found. In the model all sites are alike, and each fragment and top has the best place that was found, so on this face every site can act as the step's edge, and the terraces have no paths of their own. As the precursor lands, a ligand already lets go of much of its hold on the metal, so its binding includes that, and its first barriers aren't those of the whole molecule. Whether a search finds such a form is partly chance, and can make similar precursors' binding differ by over 2 eV. The precursor's carbon has no sink in the model's main runs, so any that stays shuts the face, and limits the growth by assumption. A lack of deposition by the precursor alone, or a window's upper end, is therefore no sign that it's stable. In the other limit, if its carbon can also become graphite with no barrier, which may be too easy, the precursor alone first goes on depositing at 275 °C in rev-vdW-DF2. Only bare C atoms and chains become graphite, so any other fragments can jam the face, and delay that by over 100 K. RhO2 leaves as fast as its vapour pressure in the model allows at 350 to 425 °C in RPBE. That rate is an upper bound, and the pressure can be several powers of ten off, so any etching, onset or end of growth there is unsure. Up to 400 °C the film is etched as RhO2 in only some functionals (375 to 400 °C in RPBE), so that may be their error. At 375 °C that gas's vapour pressure is about 1e-17 Pa in rev-vdW-DF2, 1e-23 Pa in r²SCAN+rVV10, 1e-18 Pa in optB88-vdW and 1e-5 Pa in RPBE. In rev-vdW-DF2 at 50 to 75 and 325 to 650 °C the cycles leave over 1.5 units of adsorbed oxide on each nm². It's crowded by its footprint, a rough rule on which the growth can depend strongly. Near or below the simulated amounts of O*, DFT's layers rebuild the face or react, so their saturation is unsure, and a real face may go on reacting.", "rev-vdW-DF2": 225.0, "r²SCAN+rVV10": 225.0, "optB88-vdW": 225.0, "RPBE": 0.0}, {"member": "O2 and then H2", "note": "With shared crowding, 125 K. The precursor's own deposition leaves 100 K of rev-vdW-DF2's window if its carbon can also become graphite with no barrier. At 300 °C rev-vdW-DF2 favours solid C after Rh(EtCp)(cod), by 0.83 eV an atom; and RhO2 after O2, by 0.44 eV an atom. The model keeps such atoms on top, for another dose to remove, so a real film may be less pure, or that solid. In the model all sites are alike, and each fragment and top has the best place that was found, so on this face every site can act as the step's edge, and the terraces have no paths of their own. As the precursor lands, a ligand already lets go of much of its hold on the metal, so its binding includes that, and its first barriers aren't those of the whole molecule. Whether a search finds such a form is partly chance, and can make similar precursors' binding differ by over 2 eV. The precursor's carbon has no sink in the model's main runs, so any that stays shuts the face, and limits the growth by assumption. A lack of deposition by the precursor alone, or a window's upper end, is therefore no sign that it's stable. In the other limit, if its carbon can also become graphite with no barrier, which may be too easy, the precursor alone first goes on depositing at 275 °C in rev-vdW-DF2. Only bare C atoms and chains become graphite, so any other fragments can jam the face, and delay that by over 100 K. RhO2 leaves as fast as its vapour pressure in the model allows at 350 to 425 °C in RPBE. That rate is an upper bound, and the pressure can be several powers of ten off, so any etching, onset or end of growth there is unsure. At 50 °C in RPBE the cycles don't settle, but swing, and their mean is given. Such swings need the model's uniform layer, and may not be real. Up to 400 °C the film is etched as RhO2 in only some functionals (375 to 400 °C in RPBE), so that may be their error. At 375 °C that gas's vapour pressure is about 1e-17 Pa in rev-vdW-DF2, 1e-23 Pa in r²SCAN+rVV10, 1e-18 Pa in optB88-vdW and 1e-5 Pa in RPBE. Near or below the simulated amounts of O*, DFT's layers rebuild the face or react, so their saturation is unsure, and a real face may go on reacting.", "rev-vdW-DF2": 250.0, "r²SCAN+rVV10": 225.0, "optB88-vdW": 225.0, "RPBE": 0.0}, {"member": "O3", "note": "With shared crowding, 0 K. The precursor's own deposition leaves 75 K of rev-vdW-DF2's window if its carbon can also become graphite with no barrier. At 300 °C rev-vdW-DF2 favours solid C after Rh(EtCp)(cod), by 0.72 eV an atom; and RhO2 after O3, by 0.99 eV an atom. The model keeps such atoms on top, for another dose to remove, so a real film may be less pure, or that solid. Its outcome depends on steps whose tops weren't found. In the model all sites are alike, and each fragment and top has the best place that was found, so on this face every site can act as the step's edge, and the terraces have no paths of their own. As the precursor lands, a ligand already lets go of much of its hold on the metal, so its binding includes that, and its first barriers aren't those of the whole molecule. Whether a search finds such a form is partly chance, and can make similar precursors' binding differ by over 2 eV. The precursor's carbon has no sink in the model's main runs, so any that stays shuts the face, and limits the growth by assumption. A lack of deposition by the precursor alone, or a window's upper end, is therefore no sign that it's stable. In the other limit, if its carbon can also become graphite with no barrier, which may be too easy, the precursor alone first goes on depositing at 275 °C in rev-vdW-DF2. Only bare C atoms and chains become graphite, so any other fragments can jam the face, and delay that by over 100 K. RhO2 leaves as fast as its vapour pressure in the model allows at 375 to 650 °C in RPBE. That rate is an upper bound, and the pressure can be several powers of ten off, so any etching, onset or end of growth there is unsure. At 200 °C in optB88-vdW the cycles don't settle, but swing, and their mean is given. Such swings need the model's uniform layer, and may not be real. Up to 400 °C the film is etched as RhO2 in only some functionals (375 to 400 °C in RPBE), so that may be their error. At 375 °C that gas's vapour pressure is about 1e-17 Pa in rev-vdW-DF2, 1e-23 Pa in r²SCAN+rVV10, 1e-18 Pa in optB88-vdW and 1e-5 Pa in RPBE. In rev-vdW-DF2 at 50 to 125, 200 to 250 and 325 to 650 °C the cycles leave over 1.5 units of adsorbed oxide on each nm². It's crowded by its footprint, a rough rule on which the growth can depend strongly. Near or below the simulated amounts of O*, DFT's layers rebuild the face or react, so their saturation is unsure, and a real face may go on reacting.", "rev-vdW-DF2": 225.0, "r²SCAN+rVV10": 225.0, "optB88-vdW": 225.0, "RPBE": 0.0}, {"member": "O3 and then H2", "note": "With shared crowding, 0 K. The precursor's own deposition leaves 100 K of rev-vdW-DF2's window if its carbon can also become graphite with no barrier. At 300 °C rev-vdW-DF2 favours solid C after Rh(EtCp)(cod), by 0.83 eV an atom; and RhO2 after O3, by 0.99 eV an atom. The model keeps such atoms on top, for another dose to remove, so a real film may be less pure, or that solid. In the model all sites are alike, and each fragment and top has the best place that was found, so on this face every site can act as the step's edge, and the terraces have no paths of their own. As the precursor lands, a ligand already lets go of much of its hold on the metal, so its binding includes that, and its first barriers aren't those of the whole molecule. Whether a search finds such a form is partly chance, and can make similar precursors' binding differ by over 2 eV. The precursor's carbon has no sink in the model's main runs, so any that stays shuts the face, and limits the growth by assumption. A lack of deposition by the precursor alone, or a window's upper end, is therefore no sign that it's stable. In the other limit, if its carbon can also become graphite with no barrier, which may be too easy, the precursor alone first goes on depositing at 275 °C in rev-vdW-DF2. Only bare C atoms and chains become graphite, so any other fragments can jam the face, and delay that by over 100 K. RhO2 leaves as fast as its vapour pressure in the model allows at 375 to 650 °C in RPBE. That rate is an upper bound, and the pressure can be several powers of ten off, so any etching, onset or end of growth there is unsure. At 200 °C in r²SCAN+rVV10 the cycles don't settle, but swing, and their mean is given. Such swings need the model's uniform layer, and may not be real. Up to 400 °C the film is etched as RhO2 in only some functionals (375 to 400 °C in RPBE), so that may be their error. At 375 °C that gas's vapour pressure is about 1e-17 Pa in rev-vdW-DF2, 1e-23 Pa in r²SCAN+rVV10, 1e-18 Pa in optB88-vdW and 1e-5 Pa in RPBE. Near or below the simulated amounts of O*, DFT's layers rebuild the face or react, so their saturation is unsure, and a real face may go on reacting.", "rev-vdW-DF2": 250.0, "r²SCAN+rVV10": 225.0, "optB88-vdW": 225.0, "RPBE": 0.0}], "agreement": {"margin": 25.0, "all methods but RPBE": {"on_each_member's_sign": {"agree": 7, "disagree": 0, "too_close_to_tell": 3}, "on_each_pair's_order": {"agree": 30, "disagree": 0, "too_close_to_tell": 15}}, "all methods": {"on_each_member's_sign": {"agree": 0, "disagree": 0, "too_close_to_tell": 10}, "on_each_pair's_order": {"agree": 0, "disagree": 0, "too_close_to_tell": 45}}, "r²SCAN+rVV10 against rev-vdW-DF2": {"on_each_member's_sign": {"agree": 7, "disagree": 0, "too_close_to_tell": 3}, "on_each_pair's_order": {"agree": 32, "disagree": 0, "too_close_to_tell": 13}, "mean_difference": -17.5, "mean_absolute_difference_as_percent_of_the_mean_size": 11.9, "mean_absolute_difference_in_changes_between_members_as_percent_of_their_mean_size": 16.8}, "optB88-vdW against rev-vdW-DF2": {"on_each_member's_sign": {"agree": 9, "disagree": 0, "too_close_to_tell": 1}, "on_each_pair's_order": {"agree": 32, "disagree": 0, "too_close_to_tell": 13}, "mean_difference": -2.5, "mean_absolute_difference_as_percent_of_the_mean_size": 8.5, "mean_absolute_difference_in_changes_between_members_as_percent_of_their_mean_size": 18.8}, "RPBE against rev-vdW-DF2": {"on_each_member's_sign": {"agree": 0, "disagree": 0, "too_close_to_tell": 10}, "on_each_pair's_order": {"agree": 0, "disagree": 0, "too_close_to_tell": 45}, "mean_difference": -148.0, "mean_absolute_difference_as_percent_of_the_mean_size": 100.0, "mean_absolute_difference_in_changes_between_members_as_percent_of_their_mean_size": 100.0}}}]}